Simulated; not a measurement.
{"formula": "Y5Rh19P12", "space_group": "P-62m", "property": "electric field gradients and quadrupole couplings", "method": {"name": "r²SCAN", "program": "dft", "known_error": "In our tests on 74 crystals, 83 quadrupole couplings of various elements lay typically 10% from the measured ones, and within 25% four times in five, though small ones can be far off."}, "notes": ["The gradients are for atoms at rest. Vzz is the tensor's principal value of largest size. A site's number counts its element's sites in the structure's order."], "caution": "Some of these results are doubtful; see the notes after them.", "values": {"sites": {"Y1": {"Vzz_1e21_V_per_m2": 0.74, "asymmetry": 0.0}, "Y2": {"Vzz_1e21_V_per_m2": -1.35, "asymmetry": 0.87}, "Rh1": {"Vzz_1e21_V_per_m2": 13.6, "asymmetry": 0.0}, "Rh2": {"Vzz_1e21_V_per_m2": 1.58, "asymmetry": 0.82}, "Rh3": {"Vzz_1e21_V_per_m2": 2.22, "asymmetry": 0.57}, "Rh4": {"Vzz_1e21_V_per_m2": 1.66, "asymmetry": 0.77}, "Rh5": {"Vzz_1e21_V_per_m2": -1.58, "asymmetry": 0.85}, "P1": {"Vzz_1e21_V_per_m2": -2.34, "asymmetry": 0.2, "Vzz_axis": "at right angles to c (towards a neighbouring Rh)"}, "P2": {"Vzz_1e21_V_per_m2": -3.39, "asymmetry": 0.12, "Vzz_axis": "at right angles to c (towards a neighbouring Rh)"}, "P3": {"Vzz_1e21_V_per_m2": -2.64, "asymmetry": 0.68, "Vzz_axis": "at right angles to c (towards a neighbouring Rh)"}}}, "structure": {"cell": {"a": 12.61, "c": 3.898}, "sites": [["Y", "2c", "1/3", "2/3", 0], ["Y", "3g", 0.1864, 0, 0.5], ["Rh", "1a", 0, 0, 0], ["Rh", "3f", 0.544, 0, 0], ["Rh", "3g", 0.7168, 0, 0.5], ["Rh", "6j", 0.1802, 0.8045, 0], ["Rh", "6k", 0.132, 0.4901, 0.5], ["P", "3f", 0.3636, 0, 0], ["P", "3f", 0.8204, 0, 0], ["P", "6k", 0.1673, 0.6852, 0.5]], "relaxed_in": "r²SCAN", "starting_structure": "a guess, made by putting other elements into another crystal's structure, and relaxing or resizing it with learned potentials"}, "ground_state": {"method": "r²SCAN", "program": "dft", "energy_above_hull_meV_per_atom": 7, "magnetic_order": "none"}, "notes_on_the_results": {"notes": ["By Löwdin's projections, P1's p orbital along the axis of Vzz holds 1.21 electrons, and the two across it 1.19 each on average; P2's p orbital along the axis of Vzz holds 1.25 electrons, and the two across it 1.19 each on average; P3's p orbital along the axis of Vzz holds 1.20 electrons, and the two across it 1.17 each on average. These counts move charge from anions to cations, so they compare only between sites with like neighbours, and to about 0.03 electron. In our tests an imbalance of under 0.2 electron followed the gradient poorly.", "At Y1, Y2, Rh1, Rh2, Rh3, Rh4 and Rh5, a coarser mesh of k-points may change the gradient by up to a quarter, or by 0.04 × 10²¹ V/m² where it is small.", "Where the asymmetry is near 1, Vzz's sign and axis say little."]}, "run_times": {"this_property": ["r²SCAN single point with electric field gradients, 2 runs (36 atoms): 64 s (208 k-points) and 67 s (176 k-points) on 16 vCPUs (Intel Xeon).", "r²SCAN single point (36 atoms, 208 k-points): 43 s on 16 vCPUs (AMD EPYC).", "Together these used 46 vCPU-minutes."]}}